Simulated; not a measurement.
{"series": "Wet etching by ClO⁻, as an oxidant, with 3 further water molecules: M(OH)₃–M′H₃", "what_changes": "the elements M and M′", "about": "These values are gathered from the members' own records, and the series may have further members that aren't given here. A pair of members is compared in the methods that have both. The methods disagree on it if two put it in opposite orders, each by more than any stated margin, and it's otherwise too close to tell if one is within that margin. Signs are counted likewise. A percentage is null where the mean size is within the margin. Agreement between methods doesn't show that they're right.", "quantities": [{"quantity": "the free-energy barrier at 25 °C, in kJ/mol, as the largest rise from the separate reactants, their complex or an intermediate", "methods_and_checks": ["Each cluster is a free molecule, whose name gives the bond that breaks after a dash, or as atoms 1 and 2 of its SMILES, and one step's rate isn't a film's etch rate. The functionals' values are def2-TZVPD single points by PySCF 2.15.1, in SMD water unless another continuum is named, on B3LYP-D4's structures, which a learned potential proposed, and with B3LYP-D4's vibrations. Any CCSD(T) is Psi4 1.11's DLPNO, with MP2's correction to the basis limit and ωB97M-V's solvation. The separate reactants are the cluster alone, and the etchant with its waters, each at 1 mol/L but for water, which is pure. Every method's barrier is along the path whose top is the lowest found by ωB97M-V, though it may start from a minimum beside that path, and every method's highest free energy is on that same path, which needn't be the lowest by the other methods. These calculations missed their check against measurements. ωB97M-V's barriers are 13 kJ/mol (17%) off on average for molecules in water, and order 49 of 53 clearly different pairs rightly, but its differences are about as far off as the measured ones are large. Against films' etch rates it's 27 kJ/mol (30%) off for Si, Ge and their compounds, and 44 (54%) too low for metals' oxides. It orders only 24 of 35 clear pairs of films rightly, and wrongly makes nitride faster than silica in dilute HF, and Ge slower than Si in H₂O₂.", "The products' complex is the lowest oxidised form that was found, which may lie further steps beyond the last saddle.", "The search sought only the transfer of the oxidant's O, and not of its Cl, which may be much faster."], "members": [{"member": "Si(OH)₃–SiH₃", "note": "Oxidation in one step.", "ωB97M-V": 34.7, "PBE0-D3(BJ)": 40.5, "r²SCAN-D4": 30.2, "LC-ωPBE-D3(BJ)": 43.5, "CCSD(T)": 40.0, "ωB97M-V in C-PCM": 34.5}, {"member": "Si(OH)₃–GeH₃", "note": "Oxidation in one step.", "ωB97M-V": 36.1, "PBE0-D3(BJ)": 42.0, "r²SCAN-D4": 33.8, "LC-ωPBE-D3(BJ)": 44.8, "ωB97M-V in C-PCM": 37.2}, {"member": "Ge(OH)₃–SiH₃", "note": "Oxidation in several steps.", "ωB97M-V": 32.3, "PBE0-D3(BJ)": 33.5, "r²SCAN-D4": 28.3, "LC-ωPBE-D3(BJ)": 41.7, "ωB97M-V in C-PCM": 21.6}, {"member": "Ge(OH)₃–GeH₃", "note": "Oxidation in one step.", "ωB97M-V": 80.3, "PBE0-D3(BJ)": 67.6, "r²SCAN-D4": 36.9, "LC-ωPBE-D3(BJ)": 107.9, "ωB97M-V in C-PCM": 69.1}], "agreement": {"margin": 4.0, "all methods": {"on_each_member's_sign": {"agree": 4, "disagree": 0}, "on_each_pair's_order": {"agree": 2, "disagree": 0, "too_close_to_tell": 4}}, "PBE0-D3(BJ) against ωB97M-V": {"on_each_member's_sign": {"agree": 4, "disagree": 0}, "on_each_pair's_order": {"agree": 3, "disagree": 0, "too_close_to_tell": 3}, "mean_difference": 0.05, "mean_absolute_difference_as_percent_of_the_mean_size": 14.0, "mean_absolute_difference_in_changes_between_members_as_percent_of_their_mean_size": 41.5}, "r²SCAN-D4 against ωB97M-V": {"on_each_member's_sign": {"agree": 4, "disagree": 0}, "on_each_pair's_order": {"agree": 2, "disagree": 0, "too_close_to_tell": 4}, "mean_difference": -13.6, "mean_absolute_difference_as_percent_of_the_mean_size": 29.6, "mean_absolute_difference_in_changes_between_members_as_percent_of_their_mean_size": 85.1}, "LC-ωPBE-D3(BJ) against ωB97M-V": {"on_each_member's_sign": {"agree": 4, "disagree": 0}, "on_each_pair's_order": {"agree": 3, "disagree": 0, "too_close_to_tell": 3}, "mean_difference": 13.6, "mean_absolute_difference_as_percent_of_the_mean_size": 29.7, "mean_absolute_difference_in_changes_between_members_as_percent_of_their_mean_size": 39.4}, "ωB97M-V in C-PCM against ωB97M-V": {"on_each_member's_sign": {"agree": 4, "disagree": 0}, "on_each_pair's_order": {"agree": 3, "disagree": 0, "too_close_to_tell": 3}, "mean_difference": -5.25, "mean_absolute_difference_as_percent_of_the_mean_size": 12.6, "mean_absolute_difference_in_changes_between_members_as_percent_of_their_mean_size": 32.6}}}, {"quantity": "the path's highest free energy above the separate reactants at 25 °C, in kJ/mol", "methods_and_checks": ["Each cluster is a free molecule, whose name gives the bond that breaks after a dash, or as atoms 1 and 2 of its SMILES, and one step's rate isn't a film's etch rate. The functionals' values are def2-TZVPD single points by PySCF 2.15.1, in SMD water unless another continuum is named, on B3LYP-D4's structures, which a learned potential proposed, and with B3LYP-D4's vibrations. Any CCSD(T) is Psi4 1.11's DLPNO, with MP2's correction to the basis limit and ωB97M-V's solvation. The separate reactants are the cluster alone, and the etchant with its waters, each at 1 mol/L but for water, which is pure. Every method's barrier is along the path whose top is the lowest found by ωB97M-V, though it may start from a minimum beside that path, and every method's highest free energy is on that same path, which needn't be the lowest by the other methods. These calculations missed their check against measurements. ωB97M-V's barriers are 13 kJ/mol (17%) off on average for molecules in water, and order 49 of 53 clearly different pairs rightly, but its differences are about as far off as the measured ones are large. Against films' etch rates it's 27 kJ/mol (30%) off for Si, Ge and their compounds, and 44 (54%) too low for metals' oxides. It orders only 24 of 35 clear pairs of films rightly, and wrongly makes nitride faster than silica in dilute HF, and Ge slower than Si in H₂O₂.", "The products' complex is the lowest oxidised form that was found, which may lie further steps beyond the last saddle.", "The search sought only the transfer of the oxidant's O, and not of its Cl, which may be much faster."], "members": [{"member": "Si(OH)₃–SiH₃", "ωB97M-V": 34.7, "PBE0-D3(BJ)": 40.5, "r²SCAN-D4": 30.2, "LC-ωPBE-D3(BJ)": 43.5, "CCSD(T)": 40.0, "ωB97M-V in C-PCM": 34.5}, {"member": "Si(OH)₃–GeH₃", "ωB97M-V": 36.1, "PBE0-D3(BJ)": 42.0, "r²SCAN-D4": 33.8, "LC-ωPBE-D3(BJ)": 44.8, "ωB97M-V in C-PCM": 37.2}, {"member": "Ge(OH)₃–SiH₃", "ωB97M-V": 32.3, "PBE0-D3(BJ)": 33.5, "r²SCAN-D4": 28.3, "LC-ωPBE-D3(BJ)": 41.7, "ωB97M-V in C-PCM": 21.6}, {"member": "Ge(OH)₃–GeH₃", "ωB97M-V": 80.3, "PBE0-D3(BJ)": 67.6, "r²SCAN-D4": 36.9, "LC-ωPBE-D3(BJ)": 107.9, "ωB97M-V in C-PCM": 69.1}], "agreement": {"margin": 4.0, "all methods": {"on_each_member's_sign": {"agree": 4, "disagree": 0}, "on_each_pair's_order": {"agree": 2, "disagree": 0, "too_close_to_tell": 4}}, "PBE0-D3(BJ) against ωB97M-V": {"on_each_member's_sign": {"agree": 4, "disagree": 0}, "on_each_pair's_order": {"agree": 3, "disagree": 0, "too_close_to_tell": 3}, "mean_difference": 0.05, "mean_absolute_difference_as_percent_of_the_mean_size": 14.0, "mean_absolute_difference_in_changes_between_members_as_percent_of_their_mean_size": 41.5}, "r²SCAN-D4 against ωB97M-V": {"on_each_member's_sign": {"agree": 4, "disagree": 0}, "on_each_pair's_order": {"agree": 2, "disagree": 0, "too_close_to_tell": 4}, "mean_difference": -13.6, "mean_absolute_difference_as_percent_of_the_mean_size": 29.6, "mean_absolute_difference_in_changes_between_members_as_percent_of_their_mean_size": 85.1}, "LC-ωPBE-D3(BJ) against ωB97M-V": {"on_each_member's_sign": {"agree": 4, "disagree": 0}, "on_each_pair's_order": {"agree": 3, "disagree": 0, "too_close_to_tell": 3}, "mean_difference": 13.6, "mean_absolute_difference_as_percent_of_the_mean_size": 29.7, "mean_absolute_difference_in_changes_between_members_as_percent_of_their_mean_size": 39.4}, "ωB97M-V in C-PCM against ωB97M-V": {"on_each_member's_sign": {"agree": 4, "disagree": 0}, "on_each_pair's_order": {"agree": 3, "disagree": 0, "too_close_to_tell": 3}, "mean_difference": -5.25, "mean_absolute_difference_as_percent_of_the_mean_size": 12.6, "mean_absolute_difference_in_changes_between_members_as_percent_of_their_mean_size": 32.6}}}]}